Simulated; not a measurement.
{"reaction": "Ni(PF3)3 + H2 → NiH2(PF3)3", "what": "Oxidative addition in the gas: the metal inserts into the H–H bond of H2.", "about": "One reaction of two uncharged molecules in the gas. The first is a precursor for atomic layer or chemical vapour deposition, a fragment of one or the product of its earlier exchanges, and the other a co-reactant, etchant, by-product or radical that it may meet. Such reactions run where doses overlap, and are only analogues of those on a surface. The reaction was listed by rule, so the same pair may react faster in another way, and its molecules may never have been made. Each is taken as a monomer, though some, such as BH3 and many of Al's, dimerise. Formulas show which atoms are joined, and no multiple bonds.", "method": {"program": "PySCF 2.15.1, in Gaussian basis sets with density fitting. Elements beyond Kr have scalar-relativistic core potentials, and lighter ones no relativity.", "search": "The learned potential OrbMol-v2 searched each molecule's shapes, conformers and spins. It sought the path from random guesses with the bonds half made, and by drawing the free molecules together, and followed each saddle down on both sides. Isomers of one complex are taken to interconvert freely.", "structures": "The lowest few forms of each molecule and the lowest path's saddles were relaxed in ωB97X-D3(BJ), in def2-TZVP with def2-SVP on C and H. So were that path's intermediates, and the reactants' complex and the deepest one where the potential binds them by over 34 kJ/mol, in one whole spin. That functional also gave the harmonic vibrations (by finite differences), the dipoles, the Mayer bond orders and the Hirshfeld charges, whose free atoms are spherical, spin-restricted Hartree–Fock ones.", "energies": "Single points on those structures in def2-TZVPD, with no counterpoise correction. ωB97M-V is the main method, and each molecule has the spin that is lowest in it. Open shells are unrestricted, and so is a singlet saddle, pair's complex or molecule with a partly filled d shell, where ωB97X-D3(BJ) finds that lower. Those states were tested for stability only in that functional, from which the others start. The d⁰ molecules of Cr, Ru and Os were tested too, unless a doubt says otherwise, but are taken as open shells only where all four functionals prefer that by 8 kJ/mol or more, since exact exchange favours it. Other singlet molecules are restricted and untested. r²SCAN has no exact exchange, and usually puts barriers too low. Spin–orbit coupling is left out, but for the levels of free O, OH and halogen atoms, which are from separate first-order PBE0 runs in our DFT code.", "thermal_terms": "Ideal gases at 1 bar, of rigid rotors with unscaled harmonic vibrations, each in one conformer. The entropy of modes under about 100 cm⁻¹ is damped by Grimme's formula. All the methods share these terms."}, "known_errors": ["Against measurements on small molecules, ωB97M-V missed three of our five marks. Its reaction enthalpies are off by 7 kJ/mol on average (8%) in 27 cases with no transition metal, which passed, and by 20 (24%) in 14 with one, which missed. Its 16 rates of abstraction are off threefold on average, which passed. Its 12 other rates are off twentyfold, and their changes between like cases by 106%, which missed. The worst are its only two of transition metals: Ti(NMe2)4 with NH3 is ten million times too slow, for no known reason, and Fe(CO)4 with H2, which changes spin, 20,000 times too fast. Its 20 activation energies are off by 7 kJ/mol (42%), which missed. In that order CCSD(T), which lacks that Ti case, is off by 6%, 16%, elevenfold, eightfold and 21%. Four more cases have no calculated rate. Nearly all the rates are of silanes and germanes, and none is of Mo, W, Ru, Rh or Ir, nor of an exchange between centres, a silylation, an addition to an oxo or a transfer of O.", "In 47 random cases with a rate, most of them small, a separate search from other random starts gave one over ten times higher in 1 (2%), by 300,000 times, and over ten times lower in 2.", "DFT refines only the potential's lowest saddle for a stage, unless that fails. "], "molecules": {"Ni(PF3)3": {"spin": "singlet", "dipole_D": 0.12, "symmetry_number": 6}, "H2": {"spin": "singlet", "reacting_bonds": ["H–H 0.76 Å, order 1.00"], "dipole_D": 0.0, "symmetry_number": 2}, "NiH2(PF3)3": {"spin": "singlet", "reacting_bonds": ["Ni–H 1.48 Å, order 0.67", "Ni–H 1.48 Å, order 0.68"], "charges_e": ["Ni -0.20"], "dipole_D": 0.01, "symmetry_number": 6}}, "the_parted_bond_in_the_product": "H–H 2.96 Å, order 0.08", "reaction_enthalpy_at_298_K_kJ_mol": {"ωB97M-V": 1.8, "PW6B95-D3(BJ)": 17.3, "PBE0-D3(BJ)": -1.9, "r²SCAN-D4": -22.1, "range": "39.4 kJ/mol, 366% of their mean size", "signs": "differ"}, "of_which_zero_point_kJ_mol": 14.8, "reaction_entropy_at_298_K_J_mol_K": -132.7, "ωB97M-V_reaction_free_energy_at_1_bar_kJ_mol": {"100 °C": 51.3, "200 °C": 64.6, "300 °C": 78.0, "400 °C": 91.4}, "paths": [{"whole_spin": "singlet", "tries": 240, "path": "None was found, which doesn't show that the reaction is slow.", "lowest_complexes_found": [{"what": "an intermediate with both the old and the new bonds", "enthalpy_over_the_free_reactants_at_298_K_kJ_mol": {"ωB97M-V": -50.6, "PW6B95-D3(BJ)": -38.3, "PBE0-D3(BJ)": -51.6, "r²SCAN-D4": -64.7, "range": "26.4 kJ/mol, 51% of their mean size", "signs": "agree"}, "entropy_at_298_K_J_mol_K": -100.9, "parting": ["H–H 0.83 Å, order 0.69"], "forming": ["Ni–H 1.65 Å, order 0.29", "Ni–H 1.65 Å, order 0.29"], "charge_on_the_first_reactants_atoms_e": -0.08}]}], "doubts": ["Some of these results are doubtful; see the notes after them."], "notes_on_the_results": {"doubts": ["In ωB97X-D3(BJ) NiH2(PF3)3 has a singlet form at least 57 kJ/mol lower, in which a new H–H bond has formed, so it may not last."]}, "run_times": ["search over shapes, conformers and spins, with the learned potential OrbMol-v2, 3 runs (2 to 15 atoms): 12 to 64 s each on 4 vCPUs (AMD EPYC, Intel Xeon).", "ωB97X-D3(BJ) relaxations and vibrations, and single points in four functionals, in PySCF, 2 runs (13 to 15 atoms): 1,761 to 2,401 s each on 32 vCPUs (AMD EPYC).", "ωB97X-D3(BJ) relaxations and vibrations, and single points in four functionals, in PySCF (2 atoms): 8 s on 4 vCPUs (AMD EPYC).", "search for a reaction's path, with the learned potential OrbMol-v2, 2 runs (15 atoms): 554 to 696 s each on 16 vCPUs (AMD EPYC).", "ωB97X-D3(BJ) relaxation of a complex, its vibrations, and single points in four functionals, in PySCF (15 atoms): 2,456 s on 32 vCPUs (AMD EPYC)."]}